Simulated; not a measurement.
{"material": "amorphous Si₆₈Y₂₀Al₁₂ oxynitride with 31% N", "family": "silicate, aluminate and oxynitride glasses", "design": {"Al": 12, "Mg": 0, "Sr": 0, "La": 0, "Y": 20, "Sc": 0, "Ta": 0, "Ti": 0, "nitrogen": 31}, "nominal_atomic_percent": {"Si": 26.22, "Y": 7.71, "Al": 4.63, "O": 42.39, "N": 19.05}, "method": "One small cell of this glass, which a learned potential quenched from the melt. r²SCAN in the DFT code relaxed the atoms without spin, in a cell whose volume the potential had set, and HSE06 was run on the result. A gap lies between a cell's highest filled and lowest empty levels at Γ, so tail and defect states count. The formation energy is from the elements' crystals and O₂ and N₂ molecules, with no correction. The quench is many orders of magnitude faster than any real melt's, and the glass has no hydrogen or pores, so a deposited film may be denser or lighter. This composition may crystallise, unmix or lose nitrogen when it is really melted.", "check_against_measurements": "None of these values has been checked against measurements.", "atoms_in_the_cell": {"Al": 4, "N": 16, "O": 35, "Si": 22, "Y": 6}, "shows_crystalline_order": false, "formation_energy_ev_per_atom": -2.442, "r2scan_gap_ev": 3.526, "hse06_gap_ev": 4.475, "relaxation": {"converged": true, "steps": 11, "energy_change_ev": -0.236, "largest_force_left_ev_per_angstrom": 0.027}, "structure_from_the_learned_potential": {"cubic_cell_side_angstrom": 10.203, "positions_angstrom": {"Al": [[7.633, 1.253, 4.673], [4.927, 0.938, 6.375], [8.362, 1.644, 9.493], [1.946, 6.445, 2.714]], "N": [[3.155, 1.319, 5.622], [1.069, 3.174, 4.699], [3.419, 2.539, 3.327], [3.66, 3.056, 0.519], [3.142, 5.218, 1.782], [2.304, 6.502, 4.535], [3.541, 4.09, 5.706], [0.402, 6.151, 1.757], [1.378, 7.197, 7.262], [3.4, 5.438, 9.102], [1.517, 8.379, 2.287], [3.04, 8.277, 8.776], [4.038, 8.606, 1.183], [0.183, 8.103, 9.723], [8.841, 2.606, 4.689], [4.089, 6.415, 6.76]], "O": [[5.406, 1.077, 2.098], [3.511, 10.031, 3.469], [9.067, 8.459, 1.687], [6.683, 4.986, 0.697], [1.616, 9.096, 5.166], [5.729, 1.301, 4.66], [9.58, 4.455, 6.647], [0.259, 2.054, 7.048], [5.711, 8.225, 9.383], [4.919, 6.001, 4.23], [7.42, 5.139, 3.359], [10.072, 1.691, 9.648], [8.513, 10.138, 5.575], [2.311, 1.841, 8.829], [6.361, 7.35, 2.592], [9.032, 4.982, 10.15], [5.238, 2.267, 7.391], [9.958, 7.465, 5.077], [7.731, 0.395, 3.13], [1.198, 4.19, 0.025], [4.216, 9.304, 5.956], [7.038, 6.957, 5.322], [6.334, 10.064, 6.841], [7.46, 3.069, 9.23], [0.965, 9.97, 7.961], [5.367, 3.958, 2.565], [7.02, 5.509, 8.275], [2.467, 0.606, 1.1], [4.358, 0.431, 9.56], [7.537, 0.592, 0.492], [10.003, 3.556, 2.19], [0.303, 1.04, 3.11], [8.005, 8.234, 7.558], [7.507, 2.731, 1.954], [8.367, 0.329, 8.356]], "Si": [[0.28, 7.76, 1.175], [10.001, 3.114, 5.89], [2.969, 6.695, 8.003], [7.596, 4.63, 9.516], [3.655, 5.7, 5.25], [2.804, 9.427, 1.93], [3.851, 3.653, 2.143], [2.755, 4.533, 0.154], [7.912, 9.797, 7.027], [2.731, 2.844, 4.926], [10.17, 2.557, 3.504], [0.819, 1.355, 8.39], [4.271, 9.005, 9.764], [6.466, 6.425, 3.892], [6.883, 4.192, 2.164], [2.981, 9.941, 5.15], [1.302, 8.48, 8.526], [1.319, 7.468, 5.534], [4.539, 1.266, 3.461], [0.026, 4.689, 1.037], [7.023, 1.16, 1.903], [3.228, 1.494, 10.128]], "Y": [[5.026, 6.661, 1.11], [5.695, 7.906, 6.959], [8.093, 8.746, 9.908], [9.717, 9.349, 3.628], [8.803, 6.367, 6.579], [4.85, 4.219, 7.618]]}}, "structure_relaxed_by_dft": {"cubic_cell_side_angstrom": 10.203, "positions_angstrom": {"Al": [[7.647, 1.263, 4.622], [4.945, 0.885, 6.368], [8.252, 1.755, 9.44], [1.883, 6.406, 2.72]], "N": [[3.301, 1.319, 5.39], [1.093, 3.185, 4.672], [3.427, 2.584, 3.263], [3.667, 3.05, 0.457], [3.09, 5.217, 1.735], [2.293, 6.487, 4.533], [3.613, 4.102, 5.645], [0.356, 6.116, 1.752], [1.385, 7.198, 7.234], [3.342, 5.386, 9.007], [1.487, 8.344, 2.265], [3.06, 8.249, 8.769], [4.023, 8.546, 1.198], [0.197, 8.044, 9.695], [8.879, 2.576, 4.678], [4.12, 6.43, 6.73]], "O": [[5.365, 1.11, 2.195], [3.495, 9.962, 3.444], [9.059, 8.456, 1.627], [6.786, 5.124, 0.775], [1.585, 9.112, 5.154], [5.79, 1.309, 4.696], [9.589, 4.434, 6.626], [0.302, 2.035, 7.014], [5.749, 8.237, 9.411], [4.914, 6.089, 4.149], [7.401, 5.08, 3.469], [9.972, 1.722, 9.611], [8.491, 10.15, 5.538], [2.265, 1.781, 8.849], [6.546, 7.431, 2.821], [9.089, 4.9, 10.094], [5.161, 2.183, 7.44], [9.945, 7.448, 5.071], [7.754, 0.419, 3.071], [1.205, 4.145, 0.016], [4.176, 9.291, 5.996], [7.05, 6.784, 5.524], [6.307, 9.984, 6.83], [7.314, 3.182, 9.21], [0.916, 9.957, 7.989], [5.323, 4.138, 2.466], [7.115, 5.667, 8.339], [2.468, 0.569, 1.09], [4.347, 0.379, 9.578], [7.448, 0.672, 0.456], [10.01, 3.499, 2.165], [0.333, 1.001, 3.105], [8.076, 8.307, 7.576], [7.444, 2.759, 1.949], [8.285, 0.455, 8.283]], "Si": [[0.263, 7.714, 1.149], [10.03, 3.104, 5.868], [2.977, 6.678, 7.966], [7.596, 4.721, 9.554], [3.678, 5.733, 5.231], [2.783, 9.396, 1.929], [3.839, 3.666, 2.062], [2.749, 4.534, 0.095], [7.896, 9.823, 6.991], [2.758, 2.895, 4.848], [10.188, 2.521, 3.492], [0.765, 1.349, 8.395], [4.288, 8.953, 9.79], [6.541, 6.397, 4.042], [6.881, 4.233, 2.2], [2.984, 9.902, 5.11], [1.32, 8.474, 8.512], [1.307, 7.472, 5.513], [4.472, 1.28, 3.601], [0.041, 4.641, 1.023], [6.96, 1.187, 1.902], [3.222, 1.461, 10.119]], "Y": [[5.064, 6.666, 1.49], [5.727, 7.857, 7.095], [8.151, 8.856, 9.855], [9.71, 9.325, 3.588], [8.931, 6.366, 6.755], [4.821, 4.158, 7.606]]}}, "run_times": ["a learned potential's quench at 7 K/ps in LAMMPS, 4 melts to a run, 4 runs (399 to 402 atoms): 4,421 to 4,470 s each on 4 vCPUs (AMD EPYC).", "a learned potential's quench of 6 small cells in LAMMPS (83 atoms): 208 s on 4 vCPUs (Intel Xeon).", "r²SCAN relaxation, 6 runs (78 to 83 atoms): 24 to 173 s each on 16 vCPUs (Intel Xeon).", "r²SCAN single point, 6 runs (78 to 83 atoms): 6 to 15 s each on 16 vCPUs (Intel Xeon).", "HSE06 single point, 6 runs (78 to 83 atoms): 15 to 54 s each on 16 vCPUs (Intel Xeon)."]}